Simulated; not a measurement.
{"formula": "Ra2MgUO6", "space_group": "Fm-3m", "property": "orbital make-up of the electronic states", "method": {"name": "r²SCAN, with Löwdin's projections of the states", "program": "our DFT code", "known_error": "In our tests on 61 crystals, our DFT code and VASP agreed within 0.05 eV on a centre and 1 point on a share nine times in ten, but another choice of orbitals often changes a share by 10 to 60% of itself, and typically moves a centre by 0.1 eV, or by 0.3 for an early metal's d and 0.7 for a metal's p."}, "notes": ["Our DFT code projects the states on free atoms' orbitals, made orthogonal by Löwdin's method, and our own script averages over energy, so counts and shares are approximate.", "A shell's centre is the mean energy of the middle 80% of its filled states, over all its element's atoms, and its marks are the means around their 10% and 90% points. Its count includes its share of the bonds, so a formally empty shell has one too.", "What a shell has below the lowest energy that is counted, as in the 2s bands of N, O and F, is left out, so its count can be short.", "Energies are from the valence-band top, and states are counted down to −12 eV. A shell may have gaps between its marks, so its centre is a mean and needn't be a level. Weight in a distant band can pull a mark far out, and the centre too.", "In reality the 5f states of U are much changed by spin–orbit coupling and by correlation, which are left out, so their figures are only a rough guide.", "The shares of the highest filled and the lowest empty state are means over any states that are degenerate with them. Those within 0.3 eV can differ, since a flatter band nearby can outweigh that state.", "The rest of the states lies in shells that aren't named, such as most elements' outer s, or in no orbital, as between the atoms. Most metals' empty p shells aren't projected on, so their neighbours' counts and shares take in part of that weight.", "The empty d shell of Ra is projected on for the shares, and not for the counts.", "The d shells of Ra and U are wide enough to take in part of the neighbours' states, so their weight in the filled states can be too high.", "The remaining notes are on the crystal's structure and ground state.", "Nearly all the compounds of Ra from which the hull is built are copies of like elements' compounds, so a missing competing phase is likelier than usual.", "Where empty 5f levels set the gap, that in r²SCAN can be far narrower than a hybrid functional's, and we haven't tested it against measurement.", "With spin–orbit coupling a gap in r²SCAN is usually too narrow, so it needn't be nearer the real one than the gap without."], "values": {"filled_shells": {"U 6d": {"electrons_per_atom": 1.9, "centre_eV": -2.97, "lower_mark_eV": -7.2, "upper_mark_eV": -2.1}, "U 5f": {"electrons_per_atom": 2.5, "centre_eV": -1.74, "lower_mark_eV": -2.5, "upper_mark_eV": -0.9}, "O 2p": {"electrons_per_atom": 5.0, "centre_eV": -1.74, "lower_mark_eV": -3.3, "upper_mark_eV": -0.3}}, "shares_within_0.3_eV_of_the_valence_band_top_percent": {"O 2p": 88, "U 5f": 4, "Ra 6d": 1, "the rest": 8}, "shares_within_0.3_eV_of_the_conduction_band_bottom_percent": {"U 5f": 98, "Ra 6d": 1, "the rest": 1}, "shares_of_the_highest_filled_state_percent": {"O 2p": 88, "U 5f": 3, "Ra 6d": 1, "the rest": 8}, "shares_of_the_lowest_empty_state_percent": {"U 5f": 99, "the rest": 1}}, "structure": {"cell": {"a": 8.504}, "sites": [["Ra", "8c", 0.25, 0.25, 0.25], ["Mg", "4a", 0, 0, 0], ["U", "4b", 0.5, 0.5, 0.5], ["O", "24e", 0.2538, 0, 0]], "relaxed_in": "r²SCAN", "starting_structure": "a guess, made by putting other elements into another crystal's structure, with its cell estimated from like compounds, by learned potentials and a fit to DFT's volumes"}, "ground_state": {"method": "r²SCAN", "program": "our DFT code", "energy_above_hull_meV_per_atom": 0, "magnetic_order": "none"}, "run_times": {"this_property": ["Our DFT code, r²SCAN single point with density of states, 2 runs (10 atoms, 5×5×5 k-mesh, 11×11×11 k-mesh for the density of states): 12 s each on 16 vCPUs (Intel Xeon).", "Of these, the runs added for the analysis of the shells (methods run: r²SCAN) used 3.2 vCPU-minutes.", "Of these, the runs added for the analysis of the band edges (methods run: r²SCAN) used 3.2 vCPU-minutes.", "A calculation may also rest on runs that weren't added for it."]}}